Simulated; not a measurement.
{"property": "nucleation of a metal on a surface: a small cluster, flat against heaped", "metal": "Zn", "atoms": 6, "substrate": "bare α-Al₂O₃(0001)", "series": ["Zn clusters on bare α-Al₂O₃(0001), by the number of atoms", "Clusters of 6 atoms on bare α-Al₂O₃(0001), by the metal", "Clusters of 6 Zn atoms, by the substrate"], "slab": "The slab was cut from the bulk crystal, with 4 Al–O₃–Al layers, of which the lowest is held. Its back is bare and relaxed. Its cell has 140 atoms.", "method": "Plane-wave PAW DFT, with a dipole correction, a 2×2 k-mesh and 0.03 eV of Gaussian smearing, from which the energies are extrapolated to none. r²SCAN+rVV10 (cutoff 570 eV) chose the structures. PBEsol (510 eV) and rev-vdW-DF2 (510 eV) relaxed those again wherever they give a value, with no wider search. All are on r²SCAN+rVV10's lattice. HSE06+D3(BJ) (510 eV) gives single points on r²SCAN+rVV10's structures. In the DFT code each final energy had a search for lower electronic states with collinear spins, which doesn't try every magnetic order. There is no spin–orbit, zero-point or thermal term, and no vibrations were calculated. The free atom is in each method's lowest state, which needn't be the real atom's.", "search": "The learned potentials PET-MAD-S v1.6.0 and PET-OMat-S v1.0.0 (with D3) and a third one relaxed 550 random, grown and altered starts, and any that split or came within 4.3 Å of its periodic image was dropped. r²SCAN+rVV10 at 450 eV on a 1×1 k-mesh shifted off Γ began to relax 23 of their low structures, and went on with 6, of which 3 had the full settings. A potential also chose some of the relaxations' steps, but every structure here ends on DFT's own forces (at most 0.06 eV/Å, or 0.08 in the other relaxed methods).", "definitions": "A cluster is heaped if an atom sits on top of others, or stands over 1.2 Å above one and clearly further from the slab, so an upright one counts. Any other is called flat, and can be tilted, puckered or even three-dimensional. Either may be a saddle. One under which a bond of the slab has parted counts apart, as reacted. Reactions, alloying and defects weren't searched for. But for their difference, the energies are of the lower of flat and heaped, and a positive binding is a gain.", "known_errors": "This method missed our own marks against measurements. In r²SCAN+rVV10, dimers' binding on metals had a median error of 47% (0.09 eV; always guessing the measured median gives 34%), too strong in 6 of 14, with the right sign in 10 of 11 changes over 0.1 eV. Lone atoms' binding, nearly all on metals, had a median error of 26% (0.53 eV; always guessing the measured median gives 15%), too strong in 21 of 26, with the right sign in 48 of 62 changes over 0.1 eV. Whether the flat cluster of six is the lower gave the observed wetting in 50 of 59 pairs, and wrongly said 'wets' in 9 and 'does not wet' in 0, while guessing that metals alone are wetted gets 50. No nitride, silica or passivated face was among these. A search of twice the effort from another seed, on 25 random pairs of this sort, ended over 0.1 eV lower for 8 of 129 structures and as much higher for 1 (by at most 1.2 eV, or 11% of that one's binding against free atoms). It found 6 forms that the first hadn't, and missed 3. With a denser mesh (and a metal one layer thicker) or a wider sheet, the binding per atom of 12 clusters of four against free atoms moved by at most 0.09 eV (2%). Heaped less flat moved by at most 0.11 eV (10% of its mean size), but for one case whose new search missed the lowest heap, by 2.0 eV.", "doubts": ["Some of these results are doubtful; see the notes after them."], "note": "Its flat form's atoms differ in height by 1.2 Å, so that form isn't a level layer.", "energies_eV": {"heaped less flat, for the whole cluster (positive if flat is lower)": {"r²SCAN+rVV10": 0.78, "PBEsol": 0.77, "rev-vdW-DF2": 0.27, "HSE06+D3(BJ)": 0.74}, "binding per atom, against lone adatoms": {"r²SCAN+rVV10": 0.76, "PBEsol": 0.71, "rev-vdW-DF2": 0.33, "HSE06+D3(BJ)": 0.65}, "binding of the last atom, against a lone adatom": {"r²SCAN+rVV10": 1.53, "PBEsol": 1.46, "rev-vdW-DF2": 0.72}, "energy per atom over the bulk metal": {"r²SCAN+rVV10": 0.55, "PBEsol": 0.58, "rev-vdW-DF2": 0.46}, "binding per atom, against free atoms": {"r²SCAN+rVV10": 1.14, "PBEsol": 1.0, "rev-vdW-DF2": 0.64, "HSE06+D3(BJ)": 1.03}, "binding against two clusters, of 4 and 2 atoms": {"r²SCAN+rVV10": 2.11, "PBEsol": 1.99, "rev-vdW-DF2": 1.16, "HSE06+D3(BJ)": 1.88}, "binding against two clusters, of 3 and 3 atoms": {"r²SCAN+rVV10": 2.35, "PBEsol": 2.31, "rev-vdW-DF2": 1.35}}, "agreement_on_the_sign": {"heaped less flat, for the whole cluster (positive if flat is lower)": "all 4 methods agree", "binding per atom, against lone adatoms": "all 4 methods agree"}, "structures_in_r²SCAN+rVV10": {"surface_cell_ang": [[12.58, 0.0], [-6.29, 10.89]], "flat": {"shape": "three-dimensional", "raised_atoms": 0, "distances_between_neighbours_ang": [2.51, 2.51, 2.53, 2.54, 2.54, 2.55, 2.55, 2.59, 2.6], "each_atom's_nearest_in_the_slab_ang": ["O 2.20, O 2.22, O 2.23", "O 2.19, O 2.26, O 2.32", "Al 2.51", "Al 2.53", "Al 2.53", "O 2.19, O 2.22, O 2.23"], "heights_over_the_clean_slab's_highest_atom_but_H_ang": [1.48, 1.54, 2.69, 2.7, 2.71, 1.48], "largest_move_of_a_slab_atom_but_H_ang": 0.53, "bader_charge_e": 0.4, "atoms'_Hirshfeld_moments_muB": [0.0, 0.0, 0.0, 0.0, 0.0, 0.0], "moment_of_the_cell_muB": 0.0, "highest_filled_and_lowest_empty_level_on_the_mesh_from_the_vacuum_eV": [-4.71, -2.97], "binding_within_the_cluster_lifted_off_and_frozen_eV": 1.43, "binding_of_that_frozen_cluster_to_the_slab_eV": 5.4, "distance_to_its_periodic_image_ang": 8.4, "atoms_from_its_middle_ang": ["Zn -1.66 2.00 -0.62", "Zn 2.51 0.47 -0.56", "Zn -1.43 -0.29 0.59", "Zn 0.45 1.41 0.60", "Zn 0.97 -1.13 0.61", "Zn -0.83 -2.46 -0.62"], "nearest_slab_atoms_ang": ["O 1.59 -0.46 -2.31", "O -1.96 -3.49 -2.19", "O -1.96 3.50 -2.19", "O -1.11 -1.07 -2.32", "O -2.85 1.12 -2.27", "O -0.29 1.56 -2.32", "O 0.56 -3.05 -2.26", "O 2.47 1.97 -2.25", "O 4.11 0.00 -2.16", "Al -2.65 -0.51 -1.59", "Al 0.96 2.61 -1.57", "Al 1.87 -2.07 -1.57", "Al -1.69 2.05 -3.49", "Al -0.82 -2.53 -3.49", "Al 2.72 0.52 -3.48"]}, "heaped": {"shape": "three-dimensional", "raised_atoms": 1, "distances_between_neighbours_ang": [2.43, 2.51, 2.54, 2.58, 2.59, 2.61, 2.68, 2.79, 3.17], "each_atom's_nearest_in_the_slab_ang": ["O 2.10, O 2.13", "O 3.20", "Al 2.52", "O 2.58, Al 2.70, O 2.77", "Al 2.46", "O 2.13, O 2.15, O 2.24"], "heights_over_the_clean_slab's_highest_atom_but_H_ang": [1.5, 2.94, 2.73, 2.13, 2.71, 1.43], "largest_move_of_a_slab_atom_but_H_ang": 0.72, "bader_charge_e": 0.34, "atoms'_Hirshfeld_moments_muB": [0.0, 0.0, 0.0, 0.0, 0.0, 0.0], "moment_of_the_cell_muB": 0.0, "highest_filled_and_lowest_empty_level_on_the_mesh_from_the_vacuum_eV": [-4.56, -3.13], "binding_within_the_cluster_lifted_off_and_frozen_eV": 1.39, "binding_of_that_frozen_cluster_to_the_slab_eV": 4.66, "distance_to_its_periodic_image_ang": 7.6, "atoms_from_its_middle_ang": ["Zn 2.26 0.95 -0.73", "Zn 0.14 1.34 0.70", "Zn 1.06 -0.98 0.49", "Zn -0.48 -3.09 -0.11", "Zn -1.52 -0.56 0.47", "Zn -1.48 2.34 -0.81"], "nearest_slab_atoms_ang": ["O 2.61 2.23 -2.36", "O -1.86 3.76 -2.34", "O 1.70 -0.19 -2.44", "O -0.20 1.79 -2.45", "O -2.74 1.34 -2.37", "Al -2.55 -0.34 -1.75", "Al 1.94 -1.83 -1.72", "O 0.67 -2.83 -2.41", "O 4.23 0.24 -2.34", "Al -1.58 -4.86 -1.81", "O -1.90 -3.30 -2.47", "Al -1.63 2.25 -3.62", "Al 2.89 0.74 -3.60", "O -1.01 -0.85 -2.44", "Al 1.09 2.88 -2.96", "O -0.10 -5.51 -2.43", "Al 0.14 0.19 -3.26"]}}, "states_in_HSE06+D3(BJ)": {"flat": {"moment_of_the_cell_muB": 0.0, "highest_filled_and_lowest_empty_level_on_the_mesh_from_the_vacuum_eV": [-4.77, -2.65]}, "heaped": {"moment_of_the_cell_muB": 0.0, "highest_filled_and_lowest_empty_level_on_the_mesh_from_the_vacuum_eV": [-4.6, -2.83]}, "clean slab": {"band_edges_from_the_vacuum_on_a_3x3_mesh_through_Gamma_eV": [-7.36, -1.19]}, "D3's_part_of_heaped_less_flat_which_can_jump_with_coordination_eV": 0.11}, "lone_adatom": {"binding_against_the_free_atom_eV": {"r²SCAN+rVV10": 0.38, "PBEsol": 0.29, "rev-vdW-DF2": 0.31, "HSE06+D3(BJ)": 0.37}, "in_r²SCAN+rVV10": {"each_atom's_nearest_in_the_slab_ang": ["Al 2.66, O 2.73, O 2.78"], "heights_over_the_clean_slab's_highest_atom_but_H_ang": [2.24], "largest_move_of_a_slab_atom_but_H_ang": 0.23, "bader_charge_e": 0.04, "atoms'_Hirshfeld_moments_muB": [0.0], "moment_of_the_cell_muB": 0.0, "highest_filled_and_lowest_empty_level_on_the_mesh_from_the_vacuum_eV": [-5.87, -2.45]}}, "free_atom's_unpaired_electrons": {"r²SCAN+rVV10": 0.0, "PBEsol": 0.0, "rev-vdW-DF2": 0.0, "HSE06+D3(BJ)": 0.0}, "bulk_metal_cohesive_energy_eV": {"r²SCAN+rVV10": 1.69, "PBEsol": 1.58, "rev-vdW-DF2": 1.1}, "clean_slab_in_r²SCAN+rVV10": {"band_edges_from_the_vacuum_on_a_3x3_mesh_through_Gamma_eV": [-6.64, -1.28]}, "other_runs": "Those of the lone adatom, the clean slab and the other references are in this pair's record of two atoms, and each smaller cluster's in its own.", "notes_on_the_results": {"doubts": ["The program questioned the state or energy of the lone adatom in HSE06+D3(BJ) (dispersion_reference_change)."]}, "run_times": ["relaxations with a learned potential, and not DFT, 5 runs (146 atoms): 2 to 31 s each on one shared H100.", "search for a cluster's structures on the learned potential PET-MAD-S v1.6.0 (146 atoms): 1,631 s on 8 vCPUs (AMD EPYC).", "search for a cluster's structures on the learned potential PET-OMat-S v1.0.0 (146 atoms): 893 s on 8 vCPUs (AMD EPYC).", "r²SCAN+rVV10 points of a first look at a cluster, in the DFT code, 11 runs (146 atoms): 96 to 328 s each on 8 vCPUs (AMD EPYC, AMD EPYC 9755, Intel Xeon).", "r²SCAN+rVV10 points of a first look at a cluster (first steps chosen on PET-MAD-S v1.6.0, corrected to them), in the DFT code, 7 runs (146 atoms): 142 to 575 s each on 8 vCPUs (AMD EPYC, Intel Xeon).", "r²SCAN+rVV10 points of a first look at a cluster (first steps chosen on PET-OMat-S v1.0.0, corrected to them), in the DFT code, 5 runs (146 atoms): 117 to 624 s each on 8 vCPUs (AMD EPYC, Intel Xeon).", "r²SCAN+rVV10 points that relax a cluster, in the DFT code, 3 runs (146 atoms): 86 to 89 s each on 8 vCPUs (AMD EPYC, AMD EPYC 9755).", "r²SCAN+rVV10 points that relax a cluster (first steps chosen on PET-MAD-S v1.6.0, corrected to them), in the DFT code, 2 runs (146 atoms): 59 to 218 s each on 8 vCPUs (AMD EPYC, AMD EPYC 9755).", "r²SCAN+rVV10 points that relax a cluster (first steps chosen on PET-OMat-S v1.0.0, corrected to them), in the DFT code (146 atoms): 99 s on 8 vCPUs (AMD EPYC 9755).", "r²SCAN+rVV10 points that relax a cluster, with the search for lower states, in the DFT code, 2 runs (146 atoms): 387 to 482 s each on 16 vCPUs (Intel Xeon 6975P-C).", "r²SCAN+rVV10 points that relax a cluster, with the search for lower states (first steps chosen on PET-OMat-S v1.0.0, corrected to them), in the DFT code (146 atoms): 488 s on 16 vCPUs (AMD EPYC 9755).", "PBEsol points that relax a cluster, with the search for lower states, in the DFT code (146 atoms): 170 s on 16 vCPUs (Intel Xeon 6975P-C).", "rev-vdW-DF2 points that relax a cluster, with the search for lower states, in the DFT code (146 atoms): 214 s on 16 vCPUs (Intel Xeon 6975P-C).", "HSE06+D3(BJ) single point of a cluster on its slab, with the search for lower states, in the DFT code, 2 runs (146 atoms): 826 to 1,965 s each on 32 vCPUs (AMD EPYC).", "r²SCAN+rVV10 single points of a cluster lifted off its slab, with the search for lower states, in the DFT code, 2 runs (6 atoms): 90 to 154 s each on 8 vCPUs (AMD EPYC 9755).", "PBEsol points that relax a cluster, with the search for lower states (first steps chosen on PET-OMat-S v1.0.0, corrected to them), in the DFT code (146 atoms): 321 s on 16 vCPUs (Intel Xeon 6975P-C).", "rev-vdW-DF2 points that relax a cluster, with the search for lower states (first steps chosen on PET-OMat-S v1.0.0, corrected to them), in the DFT code (146 atoms): 498 s on 16 vCPUs (AMD EPYC 9755)."]}